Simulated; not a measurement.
{"material": "Fm-3m ThN(100) on Fd-3m La₂Zr₂O₇(110)", "family": "metals on semiconductors and insulators", "design": {"substrate": "La2Zr2O7", "film": "ThN", "fit": 1}, "method": "One abrupt interface between two stoichiometric slabs in vacuum, at 0 K, with the film strained to the substrate. Indices are on the axes of each space group's standard setting. Each crystal was relaxed beforehand in r²SCAN+rVV10 in VASP. The learned potential PET-MAD ranked its faces and endings, and with D3 chose the arrangement, and but for magnetic metals and some other magnets set the film's thinning and inner displacements and each slab's far face, which DFT holds as they are. r²SCAN+rVV10 in our DFT code (PAW, 480 eV, dipole correction) relaxed up to 6 Å on each side of the interface, and the same atoms of each slab alone, for up to three pairs of endings. The values are those of the pair with the highest work of separation less the cost of its two cuts, which is the potential's less what the bare slabs gain in DFT. Band edges are those of the unstrained bulk crystals in HSE06, plus any spin–orbit shift from r²SCAN in VASP, lined up by the atoms' potentials in each slab's middle, and followed to the interface along any field there.", "check_against_measurements": {"summary": "The barriers were compared with published measurements on 249 pairs, whatever face was measured and with a pair's two barriers related by its measured gap, and were 0.45 eV off for electrons and 0.53 for holes (root mean square), with the largest misses on wide gaps. Their differences between two substrates under one metal beat predicting none, though for electrons only narrowly without the gaps of over 5 eV, but those between two metals on one substrate didn't: they were 0.44 eV off against 0.38, though 70% of those measured at 0.2 eV or more had the right sign. The works were compared with those of 62 pairs, mostly from liquid drops on ceramics or glass and then raised by 28% (the median by which the solid metals' calculated surface energies exceed their liquids' measured surface tensions), and were 0.76 J/m² too high on average, most of all on nitrides, SiC and diamond, and their differences were worse than predicting none (1.04 against 0.54 J/m²). The dipole is unchecked. Where two metals' barriers were calculated to differ by 0.65 eV or more, the measured difference was typically a third of that, so a ranking of metals is the calculation's, and may not hold in real contacts. The 25 electron barriers that were calculated at 0.6 eV or less, with 1.5 eV or more for holes, were 0.5 eV too low on average. About a fifth of the library was added after this comparison: most of its magnets, ordered alloys and semimetals, every crystal of over 24 atoms, and those with Pr, Nd or a noble gas. Eleven electron barriers with those metals, seven of them Cr's, were then 0.77 eV off, or 0.43 without Cr on BN, which was 2.2 eV too low. Three more were stopped unfinished.", "properties": {"electron barrier": {"bar": "missed, with an error in a change of substrate of 0.63 eV, against a bar of 0.40 and 1.31 for predicting no change", "least_change_taken_as_resolved": "0.65 eV"}, "hole barrier": {"bar": "missed, with an error in a change of substrate of 0.80 eV, against a bar of 0.40 and 1.71 for predicting no change", "least_change_taken_as_resolved": "0.8 eV"}}, "failed": {"a barrier's change between two metals on one substrate": "an error of 0.44 eV, against a bar of 0.40 and 0.38 for predicting no change", "work of separation": "an error in a change of 1.04 J/m², against a bar of 0.45 and 0.54 for predicting no change"}}, "known_limit": "Against measurements of liquid metals on crystals with a gap, this method's works of separation did worse than predicting no change. They are those of ideal, clean faces, and can be many times the measured ones, above all on diamond, SiC and nitrides. Our DFT code often warns that a k-mesh, which is shifted off Γ, lacks the crystal's symmetry. For 107 bulk crystals with that warning, the HSE06 gaps were within 0.1 eV of VASP's. Its effect on the slabs is untested.", "warnings": ["Nothing tests how far the two crystals would react in time, or whether this interface could be grown. Other faces, endings or oxygen contents can give very different values."], "caution": "Some of these results are doubtful; see the notes after them.", "substrate": {"formula": "La2Zr2O7", "space_group": "Fd-3m", "lattice_lengths_A": [10.784, 10.784, 10.784], "face": "(110)", "cells_in_the_ending": 1, "outer_planes_before_relaxing": "O₂, LaZr at 0.3 Å, O₂ at 0.7 Å, La₂Zr₂O₆ at 2.2 Å (the cut goes through a plane of O₄, and leaves it partly filled, with O₂)", "on_the_relaxed_bare_face": "each element's outermost atom lies at a depth of 0.0 Å for O, 0.2 Å for La and 0.3 Å for Zr", "hse06_gap_eV": 5.55, "r2scan_rvv10_gap_without_spin_orbit_coupling_eV": 4.49, "spin_orbit_coupling_included": true, "bare_ionisation_energy_eV": 6.65, "bare_electron_affinity_eV": 1.1}, "film": {"formula": "ThN", "space_group": "Fm-3m", "lattice_lengths_A": [5.16, 5.16, 5.16], "face": "(100)", "cells_in_the_ending": 1, "outer_planes_before_relaxing": "ThN, ThN at 2.6 Å", "on_the_relaxed_bare_face": "each element's outermost atom lies at a depth of 0.0 Å for Th and 0.0 Å for N", "note": "The lattice lengths are the unstrained crystal's, and the bare levels the strained film's.", "bare_work_function_eV": 2.48}, "fit": "6 cells of ThN(100) on 1 of La₂Zr₂O₇(110), with [011] along [1-10], in 82.2 Å² and 170 atoms; the film is strained by +4.5% and −1.5% in the plane and −0.9% along its normal", "values": {"electron_barrier_eV": 0.89, "hole_barrier_eV": 4.65, "work_of_separation_J_per_m2": 1.53, "shortest_distance_across_A": 2.13, "interface_dipole_eV": 0.49}, "standard_errors": {}, "definitions": {"electron_barrier_eV": "The substrate's conduction edge less the Fermi level.", "hole_barrier_eV": "The Fermi level less the substrate's valence edge.", "work_of_separation_J_per_m2": "The energy to part the interface into two relaxed slabs, with the film still strained.", "shortest_distance_across_A": "The shortest distance between an atom of the substrate and one of the film.", "interface_dipole_eV": "How far joining raises the film's levels against the substrate's, from where a common vacuum level puts them."}, "search": ["the learned potential PET-MAD, with D3's dispersion, relaxed 32 placings, and has a work of separation of 1.50 J/m² for this one", "La₂Zr₂O₇ ends, before relaxing and in one cell of its face, in O₂, LaZr at 0.3 Å, O₂ at 0.7 Å, La₂Zr₂O₆ at 2.2 Å (the cut goes through a plane of O₄, and leaves it partly filled, with O₂)", "ThN ends, before relaxing and in one cell of its face, in ThN, ThN at 2.6 Å"], "other_endings": [], "bonding": "shortest distance across 2.13 Å (N–Zr, the film's atom first); contacts within 1.17 times their covalent radii and 0.7 Å of both atoms' shortest: N–Zr 1.2 per nm² at 2.13 Å, Th–O 4.9 per nm² at 2.31–2.60 Å, N–La 1.2 per nm² at 2.44 Å", "structure": {"cell_A": [[7.625, 0.0, 0.0], [0.0, 10.784, 0.0], [0.0, 0.0, 44.8]], "symbols": "O O La Zr O O La La Zr Zr O O O O O O O O O O La La Zr Zr O O O O La La Zr Zr O O O O O O O O O O La La Zr Zr O O O O La La Zr Zr O O O O O O O O O O La La Zr Zr O O O O La La Zr Zr O O O O O O O O O O La La Zr Zr O O O O La La Zr Zr O O O O O O O O La Zr O O Th N Th N Th N Th N Th N Th N Th N Th N Th N Th N Th N Th N Th N Th N Th N Th N Th N Th N Th N Th N Th N Th N Th N Th N Th N Th N Th N Th N Th N Th N", "substrate_atoms": 110, "positions_from_the_learned_potential_A": [[5.93, 8.13, 6.63], [1.7, 8.14, 6.62], [3.81, 9.62, 6.85], [7.62, 9.26, 6.95], [1.49, 0.01, 7.18], [6.13, 0.01, 7.18], [1.93, 6.74, 8.63], [5.7, 6.74, 8.63], [1.81, 1.2, 8.79], [5.82, 1.2, 8.79], [3.81, 8.34, 8.66], [0.0, 5.55, 8.78], [0.0, 2.13, 8.72], [3.81, 0.68, 8.5], [0.0, 8.57, 8.78], [3.81, 5.23, 8.71], [1.6, 10.75, 10.32], [2.25, 2.71, 10.17], [5.37, 2.71, 10.17], [6.03, 10.75, 10.32], [7.62, 4.05, 10.47], [3.81, 9.31, 10.71], [7.62, 9.36, 10.7], [3.81, 4.12, 10.48], [6.03, 8.11, 10.95], [5.38, 5.39, 10.99], [2.24, 5.39, 10.98], [1.6, 8.11, 10.96], [5.72, 1.35, 12.52], [1.91, 1.35, 12.52], [5.72, 6.74, 12.52], [1.91, 6.74, 12.52], [0.0, 2.7, 12.52], [3.81, 0.0, 12.52], [3.81, 7.63, 12.52], [0.0, 5.85, 12.52], [3.81, 3.16, 12.52], [0.0, 10.32, 12.52], [5.39, 5.39, 14.1], [6.05, 8.09, 14.1], [1.58, 8.09, 14.1], [2.23, 5.39, 14.1], [3.81, 9.44, 14.42], [0.0, 4.04, 14.42], [3.81, 4.04, 14.42], [0.0, 9.44, 14.42], [2.23, 2.7, 14.75], [1.58, 0.0, 14.75], [6.05, 0.0, 14.75], [5.39, 2.7, 14.75], [1.91, 6.74, 16.33], [5.72, 6.74, 16.33], [1.91, 1.35, 16.33], [5.72, 1.35, 16.33], [3.81, 8.09, 16.33], [0.0, 5.39, 16.33], [0.0, 2.23, 16.33], [3.81, 0.46, 16.33], [0.0, 8.55, 16.33], [3.81, 4.93, 16.33], [1.58, 0.0, 17.91], [2.23, 2.7, 17.91], [5.39, 2.7, 17.91], [6.05, 0.0, 17.91], [0.0, 4.04, 18.23], [3.81, 9.44, 18.23], [0.0, 9.44, 18.23], [3.81, 4.04, 18.23], [6.05, 8.09, 18.56], [5.39, 5.39, 18.56], [2.23, 5.39, 18.56], [1.58, 8.09, 18.56], [5.72, 1.35, 20.14], [1.91, 1.35, 20.14], [5.72, 6.74, 20.14], [1.91, 6.74, 20.14], [0.0, 2.7, 20.14], [3.81, 0.0, 20.14], [3.81, 7.63, 20.14], [0.0, 5.85, 20.14], [3.81, 3.16, 20.14], [0.0, 10.32, 20.14], [5.39, 5.38, 21.7], [6.05, 8.1, 21.73], [1.58, 8.1, 21.72], [2.23, 5.38, 21.7], [3.81, 9.29, 21.9], [7.62, 4.08, 22.13], [3.81, 4.12, 22.16], [7.62, 9.38, 22.02], [2.24, 2.72, 22.54], [1.63, 10.75, 22.43], [6.0, 10.75, 22.42], [5.38, 2.73, 22.54], [1.93, 6.73, 23.9], [5.69, 6.73, 23.91], [1.82, 1.27, 23.88], [5.81, 1.27, 23.88], [3.81, 8.23, 23.89], [0.0, 5.52, 23.87], [0.0, 2.14, 24.04], [3.81, 0.88, 24.29], [0.0, 8.68, 23.94], [3.81, 5.2, 23.93], [1.54, 0.17, 25.73], [6.1, 0.17, 25.73], [3.81, 9.63, 25.71], [0.0, 9.42, 25.89], [5.88, 8.13, 26.0], [1.75, 8.14, 26.0], [1.91, 7.74, 38.18], [3.82, 5.94, 38.1], [3.81, 5.94, 35.69], [1.91, 7.74, 35.83], [1.9, 7.74, 33.2], [3.81, 5.94, 33.2], [3.81, 5.94, 30.76], [1.92, 7.75, 30.67], [1.91, 7.62, 28.21], [3.82, 5.92, 28.31], [1.91, 4.14, 38.18], [3.82, 2.35, 38.1], [3.81, 2.35, 35.69], [1.91, 4.15, 35.83], [1.9, 4.14, 33.2], [3.81, 2.35, 33.2], [3.81, 2.32, 30.74], [1.91, 4.14, 30.6], [1.9, 4.14, 28.26], [3.82, 2.32, 28.27], [1.91, 0.55, 38.18], [3.82, 9.54, 38.1], [3.81, 9.54, 35.69], [1.91, 0.55, 35.83], [1.9, 0.55, 33.2], [3.81, 9.54, 33.2], [3.81, 9.55, 30.7], [1.91, 0.55, 30.59], [1.88, 0.67, 28.14], [3.82, 9.57, 28.18], [5.72, 7.74, 38.18], [0.01, 5.94, 38.1], [0.0, 5.94, 35.69], [5.72, 7.74, 35.83], [5.72, 7.74, 33.2], [7.62, 5.94, 33.2], [0.0, 5.94, 30.76], [5.72, 7.75, 30.68], [5.72, 7.62, 28.21], [0.01, 5.89, 28.33], [5.72, 4.14, 38.18], [0.01, 2.35, 38.1], [0.0, 2.35, 35.69], [5.72, 4.15, 35.83], [5.72, 4.14, 33.2], [7.62, 2.35, 33.2], [7.62, 2.32, 30.75], [5.72, 4.14, 30.6], [5.71, 4.14, 28.27], [0.01, 2.35, 28.29], [5.72, 0.55, 38.18], [0.01, 9.54, 38.1], [0.0, 9.54, 35.69], [5.72, 0.55, 35.83], [5.72, 0.55, 33.2], [7.62, 9.54, 33.2], [0.0, 9.54, 30.7], [5.72, 0.55, 30.6], [5.75, 0.67, 28.14], [0.0, 9.54, 28.08]], "relaxed_positions_A": [[5.93, 8.13, 6.63], [1.7, 8.14, 6.62], [3.81, 9.62, 6.85], [7.62, 9.26, 6.95], [1.49, 0.01, 7.18], [6.13, 0.01, 7.18], [1.93, 6.74, 8.63], [5.7, 6.74, 8.63], [1.81, 1.2, 8.79], [5.82, 1.2, 8.79], [3.81, 8.34, 8.66], [0.0, 5.55, 8.78], [0.0, 2.13, 8.72], [3.81, 0.68, 8.5], [0.0, 8.57, 8.78], [3.81, 5.23, 8.71], [1.6, 10.75, 10.32], [2.25, 2.71, 10.17], [5.37, 2.71, 10.17], [6.03, 10.75, 10.32], [7.62, 4.05, 10.47], [3.81, 9.31, 10.71], [7.62, 9.36, 10.7], [3.81, 4.12, 10.48], [6.03, 8.11, 10.95], [5.38, 5.39, 10.99], [2.24, 5.39, 10.98], [1.6, 8.11, 10.96], [5.72, 1.35, 12.52], [1.91, 1.35, 12.52], [5.72, 6.74, 12.52], [1.91, 6.74, 12.52], [0.0, 2.7, 12.52], [3.81, 0.0, 12.52], [3.81, 7.63, 12.52], [0.0, 5.85, 12.52], [3.81, 3.16, 12.52], [0.0, 10.32, 12.52], [5.39, 5.39, 14.1], [6.05, 8.09, 14.1], [1.58, 8.09, 14.1], [2.23, 5.39, 14.1], [3.81, 9.44, 14.42], [0.0, 4.04, 14.42], [3.81, 4.04, 14.42], [0.0, 9.44, 14.42], [2.23, 2.7, 14.75], [1.58, 0.0, 14.75], [6.05, 0.0, 14.75], [5.39, 2.7, 14.75], [1.91, 6.74, 16.33], [5.72, 6.74, 16.33], [1.91, 1.35, 16.33], [5.72, 1.35, 16.33], [3.81, 8.09, 16.33], [0.0, 5.39, 16.33], [0.0, 2.23, 16.33], [3.81, 0.46, 16.33], [0.0, 8.55, 16.33], [3.81, 4.93, 16.33], [1.58, 0.0, 17.91], [2.23, 2.7, 17.91], [5.39, 2.7, 17.91], [6.05, 0.0, 17.91], [0.0, 4.04, 18.23], [3.81, 9.44, 18.23], [0.0, 9.44, 18.23], [3.81, 4.04, 18.23], [6.05, 8.09, 18.56], [5.39, 5.39, 18.56], [2.23, 5.39, 18.56], [1.58, 8.09, 18.56], [5.72, 1.35, 20.14], [1.91, 1.35, 20.14], [5.72, 6.74, 20.14], [1.91, 6.74, 20.14], [0.0, 2.7, 20.14], [3.81, 0.0, 20.14], [3.81, 7.63, 20.14], [0.0, 5.85, 20.14], [3.81, 3.16, 20.14], [0.0, 10.32, 20.14], [5.39, 5.38, 21.69], [6.04, 8.09, 21.7], [1.59, 8.09, 21.71], [2.24, 5.38, 21.69], [3.81, 9.33, 21.95], [7.63, 4.05, 22.17], [3.81, 4.11, 22.18], [7.63, 9.36, 22.04], [2.23, 2.71, 22.49], [1.61, 10.76, 22.39], [6.02, 10.76, 22.39], [5.39, 2.71, 22.49], [1.92, 6.72, 23.94], [5.71, 6.72, 23.94], [1.82, 1.26, 23.87], [5.8, 1.26, 23.87], [3.81, 8.17, 23.87], [-0.0, 5.48, 23.92], [0.0, 2.14, 23.98], [3.81, 0.69, 24.07], [0.0, 8.62, 23.92], [3.81, 5.15, 23.96], [1.55, 0.16, 25.68], [6.07, 0.16, 25.68], [3.81, 9.62, 25.7], [0.0, 9.42, 25.89], [5.88, 8.1, 25.98], [1.75, 8.1, 25.98], [1.91, 7.74, 38.26], [3.82, 5.94, 38.19], [3.82, 5.94, 35.77], [1.91, 7.74, 35.92], [1.91, 7.74, 33.29], [3.81, 5.94, 33.29], [3.81, 5.95, 30.82], [1.93, 7.71, 30.74], [1.9, 7.7, 28.26], [3.81, 5.86, 28.32], [1.91, 4.14, 38.26], [3.82, 2.35, 38.19], [3.82, 2.35, 35.77], [1.91, 4.15, 35.92], [1.91, 4.14, 33.29], [3.81, 2.35, 33.29], [3.81, 2.33, 30.8], [1.9, 4.14, 30.56], [1.9, 4.14, 28.22], [3.81, 2.42, 28.32], [1.91, 0.55, 38.26], [3.82, 9.54, 38.19], [3.82, 9.53, 35.77], [1.91, 0.55, 35.92], [1.91, 0.55, 33.29], [3.81, 9.54, 33.29], [3.81, 9.54, 30.77], [1.95, 0.58, 30.69], [1.85, 0.59, 28.22], [3.81, 9.55, 28.15], [5.72, 7.74, 38.26], [0.01, 5.94, 38.19], [0.0, 5.94, 35.77], [5.72, 7.74, 35.92], [5.72, 7.74, 33.29], [7.63, 5.94, 33.29], [0.0, 5.96, 30.81], [5.7, 7.71, 30.73], [5.73, 7.7, 28.26], [-0.0, 5.81, 28.34], [5.72, 4.14, 38.26], [0.01, 2.35, 38.19], [0.0, 2.35, 35.77], [5.72, 4.15, 35.92], [5.72, 4.14, 33.29], [7.63, 2.35, 33.29], [7.63, 2.32, 30.81], [5.73, 4.14, 30.56], [5.72, 4.14, 28.22], [-0.0, 2.43, 28.3], [5.72, 0.55, 38.26], [0.01, 9.54, 38.19], [0.0, 9.53, 35.77], [5.72, 0.55, 35.92], [5.72, 0.55, 33.29], [7.63, 9.54, 33.29], [0.0, 9.54, 30.75], [5.68, 0.58, 30.69], [5.77, 0.59, 28.22], [-0.0, 9.53, 28.02]], "largest_force_eV_per_A": 0.064}, "notes_on_the_results": {"warnings": ["La₂Zr₂O₇'s bare levels, and so the dipole, are those of its partly filled plane, and may be far from a real surface's. So may the line-up, where the crystals hardly bond."]}, "run_times": ["structure search with the learned potential PET-MAD and D3 (170 atoms): 339 s on 16 vCPUs (AMD EPYC).", "r²SCAN+rVV10 potentials and edges of a bulk crystal in our DFT code (22 atoms): 9 s on 16 vCPUs (AMD EPYC).", "HSE06 band edges of a bulk crystal in our DFT code (22 atoms): 13 s on 60 vCPUs (AMD EPYC).", "r²SCAN+rVV10 relaxation of a slab in our DFT code, 2 runs (60 to 170 atoms): 225 to 4,264 s each on 16 vCPUs (AMD EPYC).", "r²SCAN+rVV10 single point of a slab in our DFT code, 2 runs (60 to 170 atoms): 185 to 6,289 s each on 16 vCPUs (AMD EPYC).", "r²SCAN+rVV10 relaxation of a slab in our DFT code (110 atoms): 87 s on 16 vCPUs (AMD EPYC).", "r²SCAN+rVV10 single point of a slab in our DFT code (110 atoms): 132 s on 16 vCPUs (AMD EPYC)."]}